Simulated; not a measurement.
{"material": "Fd-3m LaPt₂(100) on C2/m As₂Te₃(001)", "family": "metals on semiconductors and insulators", "design": {"substrate": "As2Te3", "film": "LaPt2", "fit": 1}, "method": "One abrupt interface between two stoichiometric slabs in vacuum, at 0 K, with the film strained to the substrate. Indices are on the axes of each space group's standard setting. Each crystal was relaxed beforehand in r²SCAN+rVV10 in VASP. The learned potential PET-MAD ranked its faces and endings, and with D3 chose the arrangement, and but for magnetic metals and some other magnets set the film's thinning and inner displacements and each slab's far face, which DFT holds as they are. r²SCAN+rVV10 in our DFT code (PAW, 480 eV, dipole correction) relaxed up to 6 Å on each side of the interface, and the same atoms of each slab alone, for up to three pairs of endings. The values are those of the pair with the highest work of separation less the cost of its two cuts, which is the potential's less what the bare slabs gain in DFT. Band edges are those of the unstrained bulk crystals in HSE06, plus any spin–orbit shift from r²SCAN in VASP, lined up by the atoms' potentials in each slab's middle, and followed to the interface along any field there.", "check_against_measurements": {"summary": "The barriers were compared with published measurements on 249 pairs, whatever face was measured and with a pair's two barriers related by its measured gap, and were 0.45 eV off for electrons and 0.53 for holes (root mean square), with the largest misses on wide gaps. Their differences between two substrates under one metal beat predicting none, though for electrons only narrowly without the gaps of over 5 eV, but those between two metals on one substrate didn't: they were 0.44 eV off against 0.38, though 70% of those measured at 0.2 eV or more had the right sign. The works were compared with those of 62 pairs, mostly from liquid drops on ceramics or glass and then raised by 28% (the median by which the solid metals' calculated surface energies exceed their liquids' measured surface tensions), and were 0.76 J/m² too high on average, most of all on nitrides, SiC and diamond, and their differences were worse than predicting none (1.04 against 0.54 J/m²). The dipole is unchecked. Where two metals' barriers were calculated to differ by 0.65 eV or more, the measured difference was typically a third of that, so a ranking of metals is the calculation's, and may not hold in real contacts. The 25 electron barriers that were calculated at 0.6 eV or less, with 1.5 eV or more for holes, were 0.5 eV too low on average. About a fifth of the library was added after this comparison: most of its magnets, ordered alloys and semimetals, every crystal of over 24 atoms, and those with Pr, Nd or a noble gas. Eleven electron barriers with those metals, seven of them Cr's, were then 0.77 eV off, or 0.43 without Cr on BN, which was 2.2 eV too low. Three more were stopped unfinished.", "properties": {"electron barrier": {"bar": "missed, with an error in a change of substrate of 0.63 eV, against a bar of 0.40 and 1.31 for predicting no change", "least_change_taken_as_resolved": "0.65 eV"}, "hole barrier": {"bar": "missed, with an error in a change of substrate of 0.80 eV, against a bar of 0.40 and 1.71 for predicting no change", "least_change_taken_as_resolved": "0.8 eV"}}, "failed": {"a barrier's change between two metals on one substrate": "an error of 0.44 eV, against a bar of 0.40 and 0.38 for predicting no change", "work of separation": "an error in a change of 1.04 J/m², against a bar of 0.45 and 0.54 for predicting no change"}}, "known_limit": "Against measurements of liquid metals on crystals with a gap, this method's works of separation did worse than predicting no change. They are those of ideal, clean faces, and can be many times the measured ones, above all on diamond, SiC and nitrides. Our DFT code often warns that a k-mesh, which is shifted off Γ, lacks the crystal's symmetry. For 107 bulk crystals with that warning, the HSE06 gaps were within 0.1 eV of VASP's. Its effect on the slabs is untested.", "warnings": ["Spin–orbit coupling may close or invert As₂Te₃'s gap, which these edges don't allow for, so they may be out by a few tenths of an eV.", "Nothing tests how far the two crystals would react in time, or whether this interface could be grown. Other faces, endings or oxygen contents can give very different values."], "caution": "Some of these results are doubtful; see the notes after them.", "substrate": {"formula": "As2Te3", "space_group": "C2/m", "lattice_lengths_A": [14.653, 4.022, 10.022], "face": "(001)", "cells_in_the_ending": 1, "outer_planes_before_relaxing": "As, Te at 1.0 Å, Te at 1.5 Å, As at 3.0 Å", "on_the_relaxed_bare_face": "each element's outermost atom lies at a depth of 0.0 Å for As and 0.8 Å for Te", "hse06_gap_eV": 0.67, "r2scan_rvv10_gap_without_spin_orbit_coupling_eV": 0.57, "spin_orbit_coupling_included": true, "bare_ionisation_energy_eV": 4.89, "bare_electron_affinity_eV": 4.23}, "film": {"formula": "LaPt2", "space_group": "Fd-3m", "lattice_lengths_A": [7.801, 7.801, 7.801], "face": "(100)", "cells_in_the_ending": 1, "outer_planes_before_relaxing": "Pt, La at 1.0 Å, Pt₂ at 2.0 Å, La at 2.9 Å (the cut goes through a plane of Pt₂, and leaves it partly filled, with Pt)", "on_the_relaxed_bare_face": "each element's outermost atom lies at a depth of 0.0 Å for Pt and 0.2 Å for La", "note": "The lattice lengths are the unstrained crystal's, and the bare levels the strained film's.", "bare_work_function_eV": 3.26}, "fit": "3 cells of LaPt₂(100) on 3 of As₂Te₃(001), with [001] along [1-10], in 88.4 Å² and 144 atoms; the film is strained by +1.2% and −4.3% in the plane and +2.2% along its normal", "values": {"electron_barrier_eV": 0.2, "hole_barrier_eV": 0.46, "work_of_separation_J_per_m2": 2.34, "shortest_distance_across_A": 2.43, "interface_dipole_eV": -1.17}, "standard_errors": {}, "definitions": {"electron_barrier_eV": "The substrate's conduction edge less the Fermi level.", "hole_barrier_eV": "The Fermi level less the substrate's valence edge.", "work_of_separation_J_per_m2": "The energy to part the interface into two relaxed slabs, with the film still strained.", "shortest_distance_across_A": "The shortest distance between an atom of the substrate and one of the film.", "interface_dipole_eV": "How far joining raises the film's levels against the substrate's, from where a common vacuum level puts them."}, "search": ["the learned potential PET-MAD, with D3's dispersion, relaxed 32 placings of 3 pairs of endings, and has a work of separation of 2.53 J/m² for this one", "As₂Te₃ ends, before relaxing and in one cell of its face, in As, Te at 1.0 Å, Te at 1.5 Å, As at 3.0 Å", "LaPt₂ ends, before relaxing and in one cell of its face, in Pt, La at 1.0 Å, Pt₂ at 2.0 Å, La at 2.9 Å (the cut goes through a plane of Pt₂, and leaves it partly filled, with Pt)"], "other_endings": ["in the same DFT with LaPt₂ ending in La, Pt₂ at 1.0 Å, La at 2.0 Å, Pt₂ at 2.9 Å, which ranks 0.10 J/m² behind: electron barrier 0.28 eV, hole barrier 0.38 eV, dipole −2.29 eV and work of separation 2.00 J/m², with a bare work function of 2.22 eV for LaPt₂ and Pt–As nearest across (its joined cell's furthest atom, of La, moved 2.63 Å; less sure, for a rearranged joined cell, a rearranged bare slab and the start of a reaction or of mixing)", "in the same DFT with LaPt₂ ending in Pt₂, La at 1.0 Å, Pt₂ at 2.0 Å, La at 2.9 Å, which ranks 0.53 J/m² behind: electron barrier 0.14 eV, hole barrier 0.53 eV, dipole −0.32 eV and work of separation 1.70 J/m², with a bare work function of 4.05 eV for LaPt₂ and Pt–As nearest across (its joined cell's furthest atom, of As, moved 1.94 Å; less sure, for a rearranged joined cell and the start of a reaction or of mixing)"], "bonding": "shortest distance across 2.43 Å (Pt–As, the film's atom first); contacts within 1.17 times their covalent radii and 0.7 Å of both atoms' shortest: Pt–As 9.1 per nm² at 2.43–2.61 Å, Pt–Te 5.7 per nm² at 2.66–2.79 Å, La–As 4.5 per nm² at 3.05–3.16 Å, La–Te 7.9 per nm² at 3.06–3.33 Å", "structure": {"cell_A": [[2.011, 7.327, 0.0], [-12.065, 0.0, 0.0], [0.0, 0.0, 56.0]], "symbols": "As Te Te As Te Te As Te Te As As Te Te As Te Te As Te Te As As Te Te As Te Te As Te Te As As Te Te As Te Te As Te Te As As Te Te As Te Te As Te Te As As Te Te As Te Te As Te Te As As Te Te As Te Te As Te Te As As Te Te As Te Te As Te Te As As Te Te As Te Te As Te Te As Pt La Pt Pt La Pt Pt La Pt Pt La Pt Pt La Pt Pt La Pt Pt La Pt Pt La Pt Pt La Pt Pt La Pt Pt La Pt Pt La Pt Pt La Pt Pt La Pt Pt La Pt Pt La Pt Pt La Pt Pt La Pt", "substrate_atoms": 90, "positions_from_the_learned_potential_A": [[-6.02, 6.98, 7.43], [-8.04, 2.1, 8.28], [-8.03, 5.91, 8.87], [-6.04, 1.3, 10.25], [-6.03, 3.81, 11.34], [-8.04, 0.3, 12.0], [-8.04, 2.82, 13.09], [-8.04, 5.44, 14.55], [-6.03, 1.92, 15.03], [-6.03, 4.35, 16.05], [-8.04, 0.54, 17.31], [-8.04, 2.98, 18.33], [-8.04, 6.78, 18.8], [-6.03, 2.07, 20.26], [-6.03, 4.61, 21.35], [-8.04, 1.1, 22.0], [-8.04, 3.63, 23.08], [-8.04, 6.25, 24.54], [-6.03, 2.73, 25.02], [-6.03, 5.16, 26.04], [-8.04, 1.35, 27.3], [-8.04, 3.79, 28.32], [-6.03, 0.26, 28.79], [-6.03, 2.88, 30.25], [-6.01, 5.46, 31.45], [-8.06, 1.97, 32.06], [-8.05, 4.5, 33.02], [-8.03, 7.23, 34.89], [-5.74, 3.38, 35.61], [-5.08, 5.79, 36.84], [-2.0, 6.98, 7.43], [-4.02, 2.1, 8.28], [-4.01, 5.91, 8.87], [-2.01, 1.3, 10.25], [-2.01, 3.81, 11.34], [-4.02, 0.3, 12.0], [-4.02, 2.82, 13.09], [-4.02, 5.44, 14.55], [-2.01, 1.92, 15.03], [-2.01, 4.35, 16.05], [-4.02, 0.54, 17.31], [-4.02, 2.98, 18.33], [-4.02, 6.78, 18.8], [-2.01, 2.07, 20.26], [-2.01, 4.61, 21.35], [-4.02, 1.1, 22.0], [-4.02, 3.63, 23.08], [-4.02, 6.25, 24.54], [-2.01, 2.73, 25.02], [-2.01, 5.16, 26.04], [-4.02, 1.35, 27.3], [-4.02, 3.79, 28.32], [-2.01, 0.26, 28.79], [-2.01, 2.88, 30.25], [-2.07, 5.4, 31.34], [-4.09, 2.02, 32.05], [-4.02, 4.5, 33.05], [-6.26, 0.17, 34.9], [-1.72, 3.16, 35.0], [-1.64, 6.49, 37.19], [-10.04, 6.98, 7.43], [0.0, 2.1, 8.28], [0.01, 5.91, 8.87], [-10.06, 1.3, 10.25], [-10.05, 3.81, 11.34], [-0.0, 0.3, 12.0], [-0.0, 2.82, 13.09], [-0.0, 5.44, 14.55], [-10.05, 1.92, 15.03], [-10.05, 4.35, 16.05], [-0.0, 0.54, 17.31], [-0.0, 2.98, 18.33], [0.0, 6.78, 18.8], [-10.05, 2.07, 20.26], [-10.05, 4.61, 21.35], [-0.0, 1.1, 22.0], [-0.0, 3.63, 23.08], [-0.0, 6.25, 24.54], [-10.05, 2.73, 25.02], [-10.05, 5.16, 26.04], [-0.0, 1.35, 27.3], [-0.0, 3.79, 28.32], [-10.05, 0.26, 28.79], [-10.05, 2.88, 30.25], [-9.94, 5.42, 31.37], [0.05, 1.82, 31.84], [-0.07, 4.61, 33.16], [-0.43, 7.08, 34.0], [-10.25, 4.15, 35.28], [-9.66, 5.05, 37.79], [-2.62, 2.67, 48.57], [-5.66, 2.69, 48.37], [-0.6, 1.65, 47.03], [-2.93, 0.47, 47.01], [-3.16, 3.6, 46.05], [-6.14, 3.53, 45.06], [-4.81, 1.09, 45.05], [-1.8, 1.13, 44.09], [-4.31, 2.95, 43.07], [-1.97, 4.18, 43.06], [-2.07, 7.14, 41.95], [-2.52, 2.34, 41.12], [-3.79, 4.7, 41.1], [-5.67, 2.19, 39.82], [-0.63, 1.89, 39.22], [-2.98, 0.73, 39.0], [-3.05, 3.6, 37.79], [0.08, 3.06, 36.97], [-9.99, 5.11, 48.57], [-0.97, 5.13, 48.37], [-7.97, 4.09, 47.03], [-10.3, 2.91, 47.01], [1.53, 6.04, 46.05], [-1.44, 5.98, 45.06], [-0.12, 3.54, 45.05], [-9.18, 3.57, 44.09], [0.38, 5.4, 43.07], [-9.34, 6.62, 43.06], [0.52, 2.39, 41.98], [-9.8, 4.74, 41.18], [0.9, 7.27, 41.1], [-0.22, 5.02, 39.54], [-7.88, 4.08, 39.23], [-10.22, 2.8, 39.03], [-0.68, 0.28, 36.5], [-7.46, 6.06, 37.22], [-7.31, 0.23, 48.57], [-10.35, 0.25, 48.37], [-3.28, 6.53, 47.03], [-5.61, 5.36, 47.01], [-7.85, 1.16, 46.05], [-10.83, 1.09, 45.06], [-7.49, 5.98, 45.05], [-4.49, 6.02, 44.09], [-9.0, 0.51, 43.07], [-6.66, 1.73, 43.06], [-6.78, 4.73, 42.04], [-5.09, 7.17, 41.18], [-8.51, 2.26, 41.11], [-8.17, 7.22, 39.84], [-3.19, 6.48, 39.17], [-5.59, 5.33, 39.23], [-8.42, 1.9, 36.72], [-4.91, 1.25, 37.0]], "relaxed_positions_A": [[-6.02, 6.98, 7.43], [-8.04, 2.1, 8.28], [-8.03, 5.91, 8.87], [-6.04, 1.3, 10.25], [-6.03, 3.81, 11.34], [-8.04, 0.3, 12.0], [-8.04, 2.82, 13.09], [-8.04, 5.44, 14.55], [-6.03, 1.92, 15.03], [-6.03, 4.35, 16.05], [-8.04, 0.54, 17.31], [-8.04, 2.98, 18.33], [-8.04, 6.78, 18.8], [-6.03, 2.07, 20.26], [-6.03, 4.61, 21.35], [-8.04, 1.1, 22.0], [-8.04, 3.63, 23.08], [-8.04, 6.25, 24.54], [-6.03, 2.73, 25.02], [-6.03, 5.16, 26.04], [-8.04, 1.35, 27.3], [-8.04, 3.79, 28.32], [-6.03, 0.26, 28.79], [-6.03, 2.88, 30.25], [-6.02, 5.46, 31.33], [-8.06, 2.0, 32.04], [-8.1, 4.57, 32.99], [-8.02, 7.22, 34.85], [-5.78, 3.38, 35.6], [-5.05, 5.74, 36.8], [-2.0, 6.98, 7.43], [-4.02, 2.1, 8.28], [-4.01, 5.91, 8.87], [-2.01, 1.3, 10.25], [-2.01, 3.81, 11.34], [-4.02, 0.3, 12.0], [-4.02, 2.82, 13.09], [-4.02, 5.44, 14.55], [-2.01, 1.92, 15.03], [-2.01, 4.35, 16.05], [-4.02, 0.54, 17.31], [-4.02, 2.98, 18.33], [-4.02, 6.78, 18.8], [-2.01, 2.07, 20.26], [-2.01, 4.61, 21.35], [-4.02, 1.1, 22.0], [-4.02, 3.63, 23.08], [-4.02, 6.25, 24.54], [-2.01, 2.73, 25.02], [-2.01, 5.16, 26.04], [-4.02, 1.35, 27.3], [-4.02, 3.79, 28.32], [-2.01, 0.26, 28.79], [-2.01, 2.88, 30.25], [-2.07, 5.4, 31.35], [-4.08, 2.01, 32.04], [-4.05, 4.51, 32.97], [-6.21, 0.13, 34.91], [-1.8, 3.25, 35.04], [-1.66, 6.53, 37.25], [-10.04, 6.98, 7.43], [0.0, 2.1, 8.28], [0.01, 5.91, 8.87], [-10.06, 1.3, 10.25], [-10.05, 3.81, 11.34], [-0.0, 0.3, 12.0], [0.0, 2.82, 13.09], [0.0, 5.44, 14.55], [-10.05, 1.92, 15.03], [-10.05, 4.35, 16.05], [0.0, 0.54, 17.31], [0.0, 2.98, 18.33], [0.0, 6.78, 18.8], [-10.05, 2.07, 20.26], [-10.05, 4.61, 21.35], [0.0, 1.1, 22.0], [0.0, 3.63, 23.08], [0.0, 6.25, 24.54], [-10.05, 2.73, 25.02], [-10.05, 5.16, 26.04], [0.0, 1.35, 27.3], [0.0, 3.79, 28.32], [-10.05, 0.26, 28.79], [-10.05, 2.88, 30.25], [-9.99, 5.45, 31.34], [0.04, 1.82, 31.84], [-0.11, 4.63, 33.2], [-0.36, 7.12, 34.05], [-10.2, 4.01, 35.21], [-9.63, 5.03, 37.7], [-2.6, 2.68, 48.58], [-5.64, 2.71, 48.38], [-0.58, 1.66, 47.03], [-2.91, 0.49, 47.02], [-3.14, 3.62, 46.06], [-6.12, 3.55, 45.07], [-4.8, 1.11, 45.06], [-1.79, 1.15, 44.1], [-4.29, 2.97, 43.08], [-1.95, 4.19, 43.07], [-2.05, 7.16, 41.95], [-2.52, 2.36, 41.15], [-3.77, 4.73, 41.13], [-5.64, 2.24, 39.84], [-0.57, 1.88, 39.28], [-2.89, 0.71, 39.05], [-3.02, 3.62, 37.86], [0.06, 3.07, 36.98], [-9.98, 5.13, 48.58], [-0.95, 5.15, 48.38], [-7.95, 4.1, 47.03], [-10.28, 2.93, 47.02], [1.55, 6.06, 46.06], [-1.43, 5.99, 45.07], [-0.1, 3.55, 45.06], [-9.16, 3.59, 44.1], [0.4, 5.41, 43.08], [-9.32, 6.63, 43.07], [0.55, 2.4, 41.99], [-9.79, 4.75, 41.18], [0.93, 7.27, 41.12], [-0.17, 5.04, 39.5], [-7.85, 4.13, 39.25], [-10.21, 2.84, 39.01], [-0.63, 0.31, 36.52], [-7.43, 6.04, 37.18], [-7.29, 0.24, 48.58], [-10.33, 0.26, 48.38], [-3.26, 6.55, 47.03], [-5.59, 5.37, 47.02], [-7.84, 1.17, 46.06], [-10.81, 1.1, 45.07], [-7.48, 5.99, 45.06], [-4.47, 6.03, 44.1], [-8.99, 0.52, 43.08], [-6.64, 1.75, 43.07], [-6.76, 4.76, 42.03], [-5.09, 7.2, 41.19], [-8.49, 2.28, 41.12], [-8.14, 7.25, 39.83], [-3.17, 6.57, 39.25], [-5.55, 5.39, 39.23], [-8.4, 1.84, 36.75], [-4.87, 1.33, 37.04]], "largest_force_eV_per_A": 0.039}, "notes_on_the_results": {"warnings": ["The joined cell has rearranged, moving an atom of As in As₂Te₃ by 2.0 Å and an atom of La in LaPt₂ by 2.3 Å, and another search could end elsewhere.", "The crystals have begun to react or mix, and the values include that. These atoms have lost at least half of their shortest bonds to their own crystal, and are bonded to the other: 1 Te of As₂Te₃ (from As to Pt), 2 As of As₂Te₃ (from Te to Pt) and 1 La of LaPt₂ (from Pt to As)."]}, "run_times": ["structure search with the learned potential PET-MAD and D3 (144 atoms): 372 s on 16 vCPUs (Intel Xeon).", "r²SCAN+rVV10 potentials and edges of a bulk crystal in our DFT code (10 atoms): 6 s on 16 vCPUs (AMD EPYC).", "HSE06 band edges of a bulk crystal in our DFT code (10 atoms): 19 s on 16 vCPUs (AMD EPYC).", "r²SCAN+rVV10 relaxation of a slab in our DFT code, 7 runs (54 to 144 atoms): 95 to 1,132 s each on 16 vCPUs (Intel Xeon).", "r²SCAN+rVV10 single point of a slab in our DFT code, 7 runs (54 to 144 atoms): 92 to 1,640 s each on 16 vCPUs (Intel Xeon)."]}